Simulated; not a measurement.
{"property": "segregation of a dopant, solute or vacancy to a planar fault", "host": "WSi2", "host_structure": "C11b", "fault": "stacking fault on (1 1 0), with a shift of 1/4[1 -1 1]", "guest": "F on a site of Si", "series": ["Guests on sites of Si at the stacking fault on (1 1 0), with a shift of 1/4[1 -1 1] in C11b WSi2"], "definition": "A segregation energy is that of the cell with the guest at a site, less that with it at the reference, 12.5 Å from the fault's middle. A negative one means that the fault binds the guest.", "method": "r²SCAN, with plane waves and PAW, in a fixed periodic cell of 132 sites, in which the faults lie 25 Å apart and the guest 9.0 Å from its images. The learned potential PET-MAD, which knows no charge, relaxed 15 starts, with the guest or its neighbours pushed off each site. r²SCAN relaxed every atom, from each ideal site and from a form off it, keeping each start's symmetry. The plane waves faded out smoothly about a cutoff of 570 eV, with Gaussian smearing of 0.2 eV, and energies are taken to zero width. It was relaxed on 3×3×1 k-points, and its energy is on 8×8×2. The DFT code's search for lower electronic states ran on each final structure, on the coarser mesh, and included magnetic ones. PBEsol and RPBE repeated the main sites as single points on r²SCAN's structures, at 510 and 510 eV. The structures were scaled by 0.999 for PBEsol and 1.011 for RPBE, which brings the pure host to that functional's own volume. There is no spin–orbit coupling, and no vibration or temperature. Neighbours are listed out to 3.15 Å, or to 1.22 times the nearest one's distance if that is more.", "known_errors": "These segregation energies haven't been checked against measurements. Wider or longer cells, or denser k-meshes, moved the energies of ten substitutional solutes in nonmagnetic elemental metals by 0.005 eV (5%) on average, and at most by 0.02. Larger cells weren't tried in compounds. A search with three times the starts and no symmetry changed one of 13 cases drawn at random, none of them an interstitial, by over 0.01 eV. That was Ni in TiN, by 0.06, which can leave its site in several directions. A metal's expansion is an estimate, corrected by the finer mesh's stress and a guessed stiffness, and can differ by 0.05 Å from its relaxed structure's.", "doubts": ["Some of these results are doubtful; see the notes after them."], "segregation_energy_on_the_site_nearest_the_fault's_middle_eV": {"r2SCAN": -0.291, "PBEsol": -0.283, "RPBE": -0.269}, "agreement": "The methods agree on the sign. They span 0.022, or 8% of their mean size.", "sites": [{"height_ang": 1.11, "segregation_energy_eV": {"r2SCAN": -0.291, "PBEsol": -0.283, "RPBE": -0.269}, "r2SCAN": {"without_the_guest": {"neighbours_ang": "2 Si at 2.577, 2 W at 2.591, 2 W at 2.609, 1 Si at 2.612, 1 Si at 2.622, 1 Si at 2.634, 1 W at 2.636", "bader_charge_e": -0.04}, "neighbours_ang": "1 Si at 1.879, 1 W at 2.078, 1 Si at 2.435, 1 Si at 2.504, 1 W at 2.741, 1 Si at 2.838, 1 Si at 2.915, 1 Si at 3.079, 2 W at 3.097, 1 W at 3.143", "move_off_the_site_ang": 0.85, "bader_charge_e": -0.89, "segregation_on_the_coarser_mesh_eV": -0.308}}, {"height_ang": -3.38, "segregation_energy_eV": {"r2SCAN": -0.019, "PBEsol": -0.026, "RPBE": -0.024}, "r2SCAN": {"without_the_guest": {"neighbours_ang": "1 Si at 2.577, 2 W at 2.603, 3 W at 2.612, 1 Si at 2.612, 1 Si at 2.625, 2 Si at 2.632", "bader_charge_e": -0.04}, "neighbours_ang": "1 W at 2.117, 1 Si at 2.349, 1 Si at 2.470, 1 Si at 2.483, 1 Si at 2.558, 1 W at 2.925, 1 W at 2.973, 1 Si at 2.999, 1 W at 3.008, 1 W at 3.073, 1 Si at 3.092, 1 Si at 3.105", "move_off_the_site_ang": 0.56, "bader_charge_e": -0.8, "segregation_on_the_coarser_mesh_eV": -0.051}}, {"height_ang": -5.65, "segregation_energy_eV": {"r2SCAN": -0.045}, "r2SCAN": {"without_the_guest": {"neighbours_ang": "1 Si at 2.570, 3 W at 2.608, 2 W at 2.617, 4 Si at 2.631", "bader_charge_e": -0.03}, "neighbours_ang": "1 W at 2.127, 2 Si at 2.469, 2 Si at 2.480, 1 W at 2.964, 1 W at 2.977, 1 Si at 2.984, 1 W at 3.000, 1 W at 3.022", "move_off_the_site_ang": 0.53, "bader_charge_e": -0.79, "segregation_on_the_coarser_mesh_eV": -0.068}}, {"height_ang": -10.19, "segregation_energy_eV": {"r2SCAN": 0.006}, "r2SCAN": {"without_the_guest": {"neighbours_ang": "1 Si at 2.577, 5 W at 2.612, 4 Si at 2.629", "bader_charge_e": -0.04}, "neighbours_ang": "1 W at 2.129, 4 Si at 2.478, 2 W at 2.972, 1 Si at 2.991, 1 W at 2.993, 1 W at 2.998", "move_off_the_site_ang": 0.52, "bader_charge_e": -0.79, "segregation_on_the_coarser_mesh_eV": 0.002}}, {"height_ang": 12.46, "role": "the reference", "stands_at_eV": 0.0, "r2SCAN": {"without_the_guest": {"neighbours_ang": "1 Si at 2.577, 5 W at 2.612, 4 Si at 2.628", "bader_charge_e": -0.04}, "neighbours_ang": "1 W at 2.128, 4 Si at 2.479, 2 W at 2.973, 1 Si at 2.992, 2 W at 2.995", "move_off_the_site_ang": 0.52, "bader_charge_e": -0.79}}], "relaxation_volume_at_the_reference_from_the_cell's_pressure_r2SCAN_ang3": 1.7, "clean_fault_r2SCAN": {"energy_mJ_per_m2": 518, "expansion_along_the_normal_ang": -0.06, "volume_for_each_site_ang3": 13.38}, "perfect_crystal_r2SCAN": {"space_group": "I4/mmm (139)", "unstrained_cell_to_which_the_indices_refer": {"a_ang": 3.211, "b_ang": 3.211, "c_ang": 7.804, "alpha": 90.0, "beta": 90.0, "gamma": 90.0}, "bulk_modulus_at_fixed_shape_and_sites_GPa": 237}, "structures_r2SCAN": {"about": "The atoms are those nearest the guest, in Å from it, with z along the fault's normal.", "cell_ang": [[9.029, 0.0, 0.0], [4.46, 7.85, 0.0], [-2.257, 0.0, 24.918]], "at_a_height_of_1.11_ang": ["F 0.000 0.000 0.000", "Si 0.486 0.329 1.785", "W 1.690 1.042 -0.613", "Si 1.688 -1.660 -0.571", "Si -0.654 2.342 -0.600", "W -1.785 -0.987 1.832", "Si 0.496 -2.242 1.669", "Si -1.745 1.629 1.674", "Si -0.598 -1.499 -2.622", "W -0.556 -2.992 -0.571", "W -0.607 1.068 -2.844", "W -2.909 1.056 -0.545", "Si -2.737 -1.539 -0.539", "Si 1.652 -0.313 -2.759", "W 2.765 -0.937 1.692", "W 0.504 2.947 1.697", "Si 2.739 1.649 1.697", "Si -2.789 -0.284 -2.738", "Si 1.626 2.360 -2.786", "Si 3.958 -0.308 -0.562", "Si 1.670 3.616 -0.553", "Si -0.627 -0.310 4.010", "Si -1.702 -3.565 1.700", "Si -3.989 0.362 1.706", "W 1.713 -2.917 -2.813", "W 1.643 1.010 4.001", "Si 1.663 -1.604 3.969", "Si 3.910 2.345 -0.562", "Si -0.598 3.638 -2.786", "Si -0.619 2.321 3.968"], "at_the_reference": ["F 0.000 0.000 0.000", "W 1.840 1.070 0.000", "Si -0.476 2.432 0.000", "Si 0.692 0.401 2.346", "Si 0.692 0.401 -2.346", "Si 1.880 -1.617 0.000", "W -2.761 1.099 0.000", "W -0.407 -2.945 0.000", "Si -2.585 -1.506 0.000", "W -1.598 -0.931 -2.356", "W -1.598 -0.931 2.357", "Si -1.571 1.652 2.214", "Si -1.571 1.652 -2.214", "Si 0.661 -2.183 2.214", "Si 0.662 -2.183 -2.214", "W 0.659 2.999 2.275", "W 0.660 2.999 -2.275", "W 2.935 -0.910 2.276", "W 2.935 -0.910 -2.275", "Si 2.926 1.702 2.238", "Si 2.927 1.702 -2.238", "Si 1.806 3.650 0.000", "Si 4.066 -0.235 0.000", "Si -3.820 0.403 2.265", "Si -3.819 0.403 -2.265", "Si -1.535 -3.522 2.265", "Si -1.535 -3.522 -2.265", "Si -0.456 -0.267 -4.564", "Si -0.456 -0.267 4.564", "Si 4.066 2.365 0.000"]}, "notes_on_the_results": {"doubts": ["The guest lies 0.52 Å off its site at the reference, and not every direction was tried at each site. "]}, "run_times": ["r²SCAN relaxation of the perfect crystal, in the DFT code (3 atoms): 45 s on 8 vCPUs (AMD EPYC).", "a search of a boundary's structures on the learned potential PET-MAD (33 atoms): 40 s on 16 vCPUs (Intel Xeon).", "r²SCAN relaxation of a fault, with single points of it and of the perfect crystal, in the DFT code (33 atoms): 418 s on 16 vCPUs (AMD EPYC).", "a search of a guest's sites and forms on the learned potential PET-MAD (132 atoms): 52 s on 16 vCPUs (AMD EPYC).", "r²SCAN runs of the wide cell without a guest, in the DFT code, 2 runs (132 atoms): 157 to 252 s each on 16 vCPUs (AMD EPYC).", "r²SCAN relaxation and single point of a guest at one site, in the DFT code, 10 runs (132 atoms): 504 to 1,403 s each on 32 vCPUs (AMD EPYC, Intel Xeon).", "PBEsol search for the perfect crystal's volume, in the DFT code (3 atoms): 11 s on 8 vCPUs (AMD EPYC).", "PBEsol single points on r²SCAN's structures, in the DFT code, 3 runs (132 atoms): 408 to 1,096 s each on 16 vCPUs (AMD EPYC, Intel Xeon).", "RPBE search for the perfect crystal's volume, in the DFT code (3 atoms): 21 s on 8 vCPUs (AMD EPYC).", "RPBE single points on r²SCAN's structures, in the DFT code, 3 runs (132 atoms): 1,005 to 1,815 s each on 16 vCPUs (Intel Xeon, Intel Xeon 6975P-C)."]}